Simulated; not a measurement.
{"material": "P4₃2₁2 Cu₂S(100) on F-43m AlSb(110)", "family": "junctions of semiconductors and insulators", "design": {"substrate": "AlSb", "film": "Cu2S", "fit": 1}, "method": "One abrupt interface between two stoichiometric slabs in vacuum, at 0 K, with the film strained to the substrate. Indices are on the axes of each space group's standard setting. Each crystal was relaxed beforehand in r²SCAN+rVV10 in VASP. The learned potential PET-MAD ranked its faces and endings, and with D3 chose the arrangement, and but for magnetic metals and some other magnets set the film's thinning and inner displacements and each slab's far face, which DFT holds as they are. r²SCAN+rVV10 in our DFT code (PAW, 480 eV, dipole correction) relaxed up to 6 Å on each side of the interface, and the same atoms of each slab alone, for up to three pairs of endings. The values are those of the pair with the highest work of separation less the cost of its two cuts, which is the potential's less what the bare slabs gain in DFT. Band edges are those of the unstrained bulk crystals in HSE06, plus any spin–orbit shift from r²SCAN in VASP, lined up by the atoms' potentials in each slab's middle, and followed to the interface along any field there.", "check_against_measurements": {"summary": "The valence offsets were compared with published measurements on 103 pairs, whatever face was measured, and the conduction offsets on 40, many of them derived from measured gaps. They were 0.91 and 0.93 eV off (root mean square). Half of the valence offsets were within 0.38 eV, but 19 missed by over 1 eV, and the worst by 3.9 eV. Sorted afterwards, those with a face that is said to be made neutral by a partly filled plane, or with a warning of a field, did no better than predicting no change, and those with a gap of over 6 eV were about 1.2 eV off. The work and the dipole are unchecked. About a fifth of the library was added after this comparison: most of its magnets, ordered alloys and semimetals, every crystal of over 24 atoms, and those with Pr, Nd or a noble gas.", "properties": {"valence offset": {"bar": "missed, with a mean error in a change of 0.92 eV, against a bar of 0.35 and 1.76 for predicting no change", "least_change_taken_as_resolved": "0.95 eV"}, "conduction offset": {"bar": "missed, with a mean error in a change of 0.70 eV, against a bar of 0.35 and 1.42 for predicting no change", "least_change_taken_as_resolved": "0.95 eV"}}}, "known_limit": "Our DFT code often warns that a k-mesh, which is shifted off Γ, lacks the crystal's symmetry. For 107 bulk crystals with that warning, the HSE06 gaps were within 0.1 eV of VASP's. Its effect on the slabs is untested.", "warnings": ["Nothing tests how far the two crystals would react in time, or whether this interface could be grown. Other faces, endings or oxygen contents can give very different values."], "caution": "Some of these results are doubtful; see the notes after them.", "substrate": {"formula": "AlSb", "space_group": "F-43m", "lattice_lengths_A": [6.165, 6.165, 6.165], "face": "(110)", "cells_in_the_ending": 1, "outer_planes_before_relaxing": "AlSb, AlSb at 2.2 Å", "on_the_relaxed_bare_face": "each element's outermost atom lies at a depth of 0.0 Å for Sb and 0.8 Å for Al", "hse06_gap_eV": 1.55, "r2scan_rvv10_gap_without_spin_orbit_coupling_eV": 1.45, "spin_orbit_coupling_included": true, "bare_ionisation_energy_eV": 5.07, "bare_electron_affinity_eV": 3.51}, "film": {"formula": "Cu2S", "space_group": "P4_32_12", "lattice_lengths_A": [3.968, 3.968, 11.116], "face": "(100)", "cells_in_the_ending": 1, "outer_planes_before_relaxing": "Cu, CuS at 0.7 Å, Cu at 2.0 Å, Cu₂S₂ at 2.6 Å (the cut goes through a plane of Cu₂S₂, and leaves it partly filled, with CuS)", "on_the_relaxed_bare_face": "each element's outermost atom lies at a depth of 0.0 Å for S and 0.2 Å for Cu", "note": "The lattice lengths are the unstrained crystal's, and the bare levels the strained film's.", "hse06_gap_eV": 1.32, "r2scan_rvv10_gap_without_spin_orbit_coupling_eV": 0.51, "spin_orbit_coupling_included": true, "bare_ionisation_energy_eV": 5.7, "bare_electron_affinity_eV": 4.38}, "fit": "2 cells of Cu₂S(100) on 3 of AlSb(110), with [010] along [1-1-2], in 80.6 Å² and 210 atoms; the film is strained by −3.9% and −4.9% in the plane and +6.1% along its normal", "values": {"valence_offset_eV": -0.3, "conduction_offset_eV": -0.54, "work_of_separation_J_per_m2": 0.64, "shortest_distance_across_A": 2.23, "interface_dipole_eV": 0.33, "alignment": "staggered (type II), with the lower conduction edge in Cu₂S and the higher valence edge in AlSb"}, "standard_errors": {}, "definitions": {"valence_offset_eV": "The film's valence edge less the substrate's.", "conduction_offset_eV": "The film's conduction edge less the substrate's.", "work_of_separation_J_per_m2": "The energy to part the interface into two relaxed slabs, with the film still strained.", "shortest_distance_across_A": "The shortest distance between an atom of the substrate and one of the film.", "interface_dipole_eV": "How far joining raises the film's levels against the substrate's, from where a common vacuum level puts them."}, "search": ["the learned potential PET-MAD, with D3's dispersion, relaxed 32 placings, and has a work of separation of 0.79 J/m² for this one", "AlSb ends, before relaxing and in one cell of its face, in AlSb, AlSb at 2.2 Å", "Cu₂S ends, before relaxing and in one cell of its face, in Cu, CuS at 0.7 Å, Cu at 2.0 Å, Cu₂S₂ at 2.6 Å (the cut goes through a plane of Cu₂S₂, and leaves it partly filled, with CuS)", "Cu₂S is chiral, and the search may have laid it in either hand"], "other_endings": [], "bonding": "shortest distance across 2.23 Å (S–Al, the film's atom first); contacts within 1.17 times their covalent radii and 0.7 Å of both atoms' shortest: S–Al 2.5 per nm² at 2.23–2.41 Å, Cu–Al 2.5 per nm² at 2.54–2.76 Å, Cu–Sb 6.2 per nm² at 2.61–2.73 Å", "structure": {"cell_A": [[4.359, 6.165, 0.0], [-8.719, 6.165, 0.0], [0.0, 0.0, 64.0]], "symbols": "Al Sb Al Sb Al Sb Al Sb Al Sb Al Sb Al Sb Al Sb Al Sb Al Sb Al Sb Al Sb Al Sb Al Sb Al Sb Al Sb Al Sb Al Sb Al Sb Al Sb Al Sb Al Sb Al Sb Al Sb Al Sb Al Sb Al Sb Al Sb Al Sb Al Sb Al Sb Al Sb Al Sb Cu Cu S Cu S Cu Cu S Cu Cu S Cu Cu S Cu Cu S Cu Cu S Cu Cu S Cu Cu S Cu Cu S Cu Cu S Cu Cu S Cu Cu S Cu Cu S Cu Cu S Cu Cu S Cu Cu S Cu Cu S Cu Cu S Cu Cu S Cu Cu S Cu Cu S Cu Cu S Cu S Cu Cu Cu Cu S Cu S Cu Cu S Cu Cu S Cu Cu S Cu Cu S Cu Cu S Cu Cu S Cu Cu S Cu Cu S Cu Cu S Cu Cu S Cu Cu S Cu Cu S Cu Cu S Cu Cu S Cu Cu S Cu Cu S Cu Cu S Cu Cu S Cu Cu S Cu Cu S Cu Cu S Cu S Cu Cu", "substrate_atoms": 66, "positions_from_the_learned_potential_A": [[-4.37, 6.65, 8.15], [-2.18, 7.9, 7.34], [-2.18, 9.22, 9.67], [-4.36, 10.77, 9.81], [-4.36, 6.19, 11.97], [-2.18, 7.74, 11.92], [-2.18, 9.25, 14.12], [-4.36, 10.79, 14.12], [-4.36, 6.17, 16.3], [-2.18, 7.71, 16.3], [-2.18, 9.25, 18.48], [-4.36, 10.79, 18.48], [-4.36, 6.17, 20.66], [-2.18, 7.71, 20.66], [-2.18, 9.25, 22.84], [-4.36, 10.79, 22.84], [-4.34, 6.18, 24.98], [-2.17, 7.71, 25.01], [-2.15, 9.26, 27.17], [-4.36, 10.76, 27.12], [-4.29, 6.22, 29.18], [-2.17, 7.84, 29.42], [-0.01, 0.49, 8.15], [-6.54, 7.9, 7.34], [-6.54, 9.22, 9.67], [0.0, 4.61, 9.81], [-0.0, 0.02, 11.97], [-6.54, 7.74, 11.92], [-6.54, 9.25, 14.12], [0.0, 4.62, 14.12], [0.0, 0.0, 16.3], [-6.54, 7.71, 16.3], [-6.54, 9.25, 18.48], [0.0, 4.62, 18.48], [-8.72, 6.17, 20.66], [-6.54, 7.71, 20.66], [2.18, 3.08, 22.84], [0.0, 4.62, 22.84], [-0.02, 0.02, 24.99], [-6.55, 7.71, 25.04], [2.14, 3.15, 27.19], [-0.05, 4.63, 27.22], [4.23, 6.16, 29.23], [-6.55, 7.75, 29.37], [-0.01, 6.65, 8.15], [-2.18, 1.73, 7.34], [-2.18, 3.06, 9.67], [-4.36, 4.61, 9.81], [-0.0, 6.19, 11.97], [-2.18, 1.57, 11.92], [-2.18, 3.08, 14.12], [-4.36, 4.62, 14.12], [0.0, 6.17, 16.3], [-2.18, 1.54, 16.3], [-2.18, 3.08, 18.48], [-4.36, 4.62, 18.48], [0.0, 6.17, 20.66], [-2.18, 1.54, 20.66], [-2.18, 3.08, 22.84], [-4.36, 4.62, 22.84], [0.01, 6.17, 25.01], [-2.18, 1.57, 25.06], [-2.2, 2.99, 27.36], [-4.33, 4.61, 27.09], [0.12, 6.62, 28.95], [-2.11, 1.72, 29.74], [-0.13, 5.27, 55.89], [-1.64, 7.27, 55.78], [0.33, 7.27, 56.66], [1.58, 6.39, 54.63], [-3.38, 7.46, 54.56], [-2.27, 5.3, 54.28], [-5.21, 11.09, 53.72], [1.59, 4.09, 54.46], [-5.12, 6.34, 53.7], [-0.04, 5.27, 53.04], [-5.98, 7.61, 52.09], [1.78, 3.76, 52.19], [-2.0, 7.27, 52.71], [0.24, 7.37, 52.18], [-3.96, 8.5, 51.58], [1.65, 6.13, 50.9], [-2.79, 7.25, 50.2], [-2.22, 5.03, 50.03], [-5.0, 10.31, 50.21], [1.42, 4.02, 50.01], [-4.73, 6.33, 49.46], [0.12, 5.35, 48.78], [-6.24, 7.22, 48.11], [1.88, 3.27, 47.91], [-1.85, 7.29, 48.09], [0.45, 7.39, 47.92], [-4.33, 8.16, 47.33], [1.73, 6.07, 46.64], [-2.79, 7.25, 45.99], [-2.22, 5.03, 45.82], [-5.0, 10.31, 46.0], [1.42, 4.02, 45.8], [-4.73, 6.33, 45.26], [0.12, 5.35, 44.57], [-6.24, 7.22, 43.9], [1.88, 3.27, 43.7], [-1.85, 7.29, 43.88], [0.45, 7.39, 43.71], [-4.33, 8.16, 43.12], [1.73, 6.07, 42.43], [-2.79, 7.25, 41.78], [-2.22, 5.03, 41.61], [-5.0, 10.31, 41.79], [1.42, 4.02, 41.59], [-4.73, 6.33, 41.05], [0.12, 5.35, 40.36], [-6.24, 7.22, 39.69], [1.88, 3.27, 39.49], [-1.85, 7.29, 39.67], [0.45, 7.39, 39.5], [-4.33, 8.16, 38.91], [1.73, 6.07, 38.22], [-2.79, 7.25, 37.58], [-2.22, 5.03, 37.41], [-5.0, 10.31, 37.58], [1.42, 4.02, 37.38], [-4.85, 6.38, 37.02], [0.22, 5.53, 36.22], [-6.04, 7.66, 35.59], [1.79, 3.69, 35.12], [-2.98, 7.02, 35.31], [0.7, 7.51, 35.35], [-4.77, 7.83, 33.69], [1.84, 6.14, 33.98], [-2.63, 7.3, 33.09], [-3.76, 5.42, 33.06], [-5.12, 10.41, 33.43], [1.28, 4.28, 32.94], [-5.52, 6.6, 31.6], [-4.26, 4.77, 30.88], [-6.26, 8.89, 31.78], [-3.71, 8.61, 31.59], [-2.31, 2.19, 55.89], [-3.82, 4.19, 55.78], [-1.85, 4.19, 56.66], [-0.59, 3.31, 54.63], [-5.56, 4.37, 54.56], [-0.09, 8.39, 54.28], [-7.39, 8.0, 53.72], [-0.59, 1.01, 54.46], [-2.94, 9.42, 53.7], [-2.22, 2.19, 53.04], [-3.8, 10.7, 52.09], [-0.4, 0.68, 52.19], [-4.18, 4.18, 52.71], [-1.94, 4.29, 52.18], [-6.14, 5.41, 51.58], [-0.53, 3.05, 50.9], [-4.97, 4.17, 50.2], [-0.04, 8.11, 50.03], [-7.18, 7.23, 50.21], [-0.76, 0.94, 50.01], [-2.55, 9.41, 49.46], [-2.06, 2.27, 48.78], [-4.06, 10.31, 48.11], [4.05, 6.35, 47.91], [-4.03, 4.21, 48.09], [-1.73, 4.3, 47.92], [-6.51, 5.08, 47.33], [-0.45, 2.98, 46.64], [-4.97, 4.17, 45.99], [-0.04, 8.11, 45.82], [-7.18, 7.23, 46.0], [-0.76, 0.94, 45.8], [-2.55, 9.41, 45.26], [-2.06, 2.27, 44.57], [-4.06, 10.31, 43.9], [4.05, 6.35, 43.7], [-4.03, 4.21, 43.88], [-1.73, 4.3, 43.71], [-6.51, 5.08, 43.12], [-0.45, 2.98, 42.43], [-4.97, 4.17, 41.78], [-0.04, 8.11, 41.61], [-7.18, 7.23, 41.79], [-0.76, 0.94, 41.59], [-2.55, 9.41, 41.05], [-2.06, 2.27, 40.36], [-4.06, 10.31, 39.69], [4.05, 6.35, 39.49], [-4.03, 4.21, 39.67], [-1.73, 4.3, 39.5], [-6.51, 5.08, 38.91], [-0.45, 2.98, 38.22], [-4.97, 4.17, 37.58], [-0.04, 8.11, 37.41], [-7.18, 7.23, 37.58], [-0.76, 0.94, 37.38], [-2.46, 9.29, 36.62], [-1.91, 2.57, 36.16], [-4.13, 10.35, 35.49], [-0.29, 0.28, 35.2], [-3.88, 4.56, 35.5], [-1.65, 4.62, 35.24], [-6.66, 5.5, 35.36], [-0.46, 3.24, 34.01], [-5.43, 4.22, 33.9], [-1.04, 8.24, 34.29], [-7.22, 7.47, 33.69], [-0.78, 1.25, 33.19], [-7.15, 5.08, 32.79], [-4.2, 10.8, 31.11], [0.66, 0.96, 31.44], [-1.96, 10.12, 30.67]], "relaxed_positions_A": [[-4.37, 6.65, 8.15], [-2.18, 7.9, 7.34], [-2.18, 9.22, 9.67], [-4.36, 10.77, 9.81], [-4.36, 6.19, 11.97], [-2.18, 7.74, 11.92], [-2.18, 9.25, 14.12], [-4.36, 10.79, 14.12], [-4.36, 6.17, 16.3], [-2.18, 7.71, 16.3], [-2.18, 9.25, 18.48], [-4.36, 10.79, 18.48], [-4.36, 6.17, 20.66], [-2.18, 7.71, 20.66], [-2.18, 9.25, 22.84], [-4.36, 10.79, 22.84], [-4.35, 6.18, 24.97], [-2.18, 7.71, 25.0], [-2.17, 9.25, 27.17], [-4.37, 10.77, 27.15], [-4.3, 6.2, 29.17], [-2.18, 7.82, 29.4], [-0.01, 0.49, 8.15], [-6.54, 7.9, 7.34], [-6.54, 9.22, 9.67], [0.0, 4.61, 9.81], [-0.0, 0.02, 11.97], [-6.54, 7.74, 11.92], [-6.54, 9.25, 14.12], [0.0, 4.62, 14.12], [0.0, 0.0, 16.3], [-6.54, 7.71, 16.3], [-6.54, 9.25, 18.48], [0.0, 4.62, 18.48], [-8.72, 6.17, 20.66], [-6.54, 7.71, 20.66], [2.18, 3.08, 22.84], [0.0, 4.62, 22.84], [-0.02, 0.01, 25.0], [-6.55, 7.71, 25.04], [2.13, 3.14, 27.2], [-0.06, 4.63, 27.24], [4.22, 6.11, 29.31], [-6.56, 7.7, 29.37], [-0.01, 6.65, 8.15], [-2.18, 1.73, 7.34], [-2.18, 3.06, 9.67], [-4.36, 4.61, 9.81], [-0.0, 6.19, 11.97], [-2.18, 1.57, 11.92], [-2.18, 3.08, 14.12], [-4.36, 4.62, 14.12], [0.0, 6.17, 16.3], [-2.18, 1.54, 16.3], [-2.18, 3.08, 18.48], [-4.36, 4.62, 18.48], [0.0, 6.17, 20.66], [-2.18, 1.54, 20.66], [-2.18, 3.08, 22.84], [-4.36, 4.62, 22.84], [0.0, 6.16, 25.02], [-2.18, 1.56, 25.06], [-2.21, 2.98, 27.35], [-4.33, 4.59, 27.08], [0.12, 6.6, 29.0], [-2.1, 1.73, 29.75], [-0.14, 5.3, 55.92], [-1.64, 7.29, 55.81], [0.32, 7.29, 56.69], [1.58, 6.41, 54.67], [-3.39, 7.48, 54.6], [-2.27, 5.33, 54.31], [-5.21, 11.11, 53.75], [1.58, 4.11, 54.49], [-5.13, 6.36, 53.74], [-0.04, 5.3, 53.08], [-5.98, 7.64, 52.12], [1.78, 3.79, 52.22], [-2.01, 7.29, 52.75], [0.23, 7.4, 52.21], [-3.97, 8.52, 51.61], [1.65, 6.15, 50.93], [-2.8, 7.28, 50.23], [-2.23, 5.05, 50.06], [-5.01, 10.34, 50.24], [1.42, 4.05, 50.04], [-4.73, 6.35, 49.5], [0.11, 5.38, 48.81], [-6.25, 7.25, 48.14], [1.87, 3.29, 47.94], [-1.86, 7.32, 48.12], [0.44, 7.41, 47.95], [-4.33, 8.18, 47.36], [1.72, 6.09, 46.67], [-2.8, 7.28, 46.03], [-2.23, 5.05, 45.85], [-5.01, 10.34, 46.03], [1.42, 4.05, 45.83], [-4.73, 6.35, 45.29], [0.11, 5.38, 44.6], [-6.25, 7.25, 43.93], [1.87, 3.29, 43.73], [-1.86, 7.32, 43.91], [0.44, 7.41, 43.74], [-4.33, 8.18, 43.15], [1.72, 6.09, 42.46], [-2.8, 7.28, 41.82], [-2.23, 5.05, 41.65], [-5.01, 10.34, 41.82], [1.42, 4.05, 41.62], [-4.73, 6.35, 41.08], [0.11, 5.38, 40.39], [-6.25, 7.25, 39.72], [1.87, 3.29, 39.53], [-1.86, 7.32, 39.7], [0.44, 7.41, 39.53], [-4.33, 8.18, 38.94], [1.72, 6.09, 38.26], [-2.8, 7.28, 37.61], [-2.23, 5.05, 37.44], [-5.01, 10.34, 37.61], [1.42, 4.05, 37.42], [-4.85, 6.4, 37.03], [0.24, 5.57, 36.23], [-6.02, 7.68, 35.59], [1.75, 3.71, 35.15], [-2.94, 6.97, 35.31], [0.71, 7.55, 35.36], [-4.73, 7.82, 33.7], [1.84, 6.12, 34.04], [-2.59, 7.28, 33.08], [-3.78, 5.43, 33.04], [-5.1, 10.41, 33.51], [1.3, 4.27, 32.95], [-5.51, 6.59, 31.62], [-4.27, 4.73, 30.85], [-6.21, 8.92, 31.74], [-3.69, 8.54, 31.56], [-2.32, 2.22, 55.92], [-3.82, 4.21, 55.81], [-1.86, 4.21, 56.69], [-0.6, 3.33, 54.67], [-5.57, 4.4, 54.6], [-0.09, 8.41, 54.31], [-7.39, 8.03, 53.75], [-0.59, 1.03, 54.49], [-2.95, 9.44, 53.74], [-2.22, 2.22, 53.08], [-3.8, 10.72, 52.12], [-0.4, 0.7, 52.22], [-4.19, 4.21, 52.75], [-1.94, 4.31, 52.21], [-6.15, 5.44, 51.61], [-0.53, 3.07, 50.93], [-4.98, 4.19, 50.23], [-0.05, 8.13, 50.06], [-7.19, 7.25, 50.24], [-0.76, 0.96, 50.04], [-2.55, 9.44, 49.5], [-2.07, 2.3, 48.81], [-4.07, 10.33, 48.14], [4.05, 6.37, 47.94], [-4.04, 4.23, 48.12], [-1.74, 4.33, 47.95], [-6.51, 5.1, 47.36], [-0.46, 3.01, 46.67], [-4.98, 4.19, 46.03], [-0.05, 8.13, 45.85], [-7.19, 7.25, 46.03], [-0.76, 0.96, 45.83], [-2.55, 9.44, 45.29], [-2.07, 2.3, 44.6], [-4.07, 10.33, 43.93], [4.05, 6.37, 43.73], [-4.04, 4.23, 43.91], [-1.74, 4.33, 43.74], [-6.51, 5.1, 43.15], [-0.46, 3.01, 42.46], [-4.98, 4.19, 41.82], [-0.05, 8.13, 41.65], [-7.19, 7.25, 41.82], [-0.76, 0.96, 41.62], [-2.55, 9.44, 41.08], [-2.07, 2.3, 40.39], [-4.07, 10.33, 39.72], [4.05, 6.37, 39.53], [-4.04, 4.23, 39.7], [-1.74, 4.33, 39.53], [-6.51, 5.1, 38.94], [-0.46, 3.01, 38.26], [-4.98, 4.19, 37.61], [-0.05, 8.13, 37.44], [-7.19, 7.25, 37.61], [-0.76, 0.96, 37.42], [-2.36, 9.24, 36.54], [-1.92, 2.62, 36.2], [-4.11, 10.34, 35.55], [-0.28, 0.26, 35.22], [-3.9, 4.55, 35.52], [-1.65, 4.66, 35.27], [-6.67, 5.54, 35.42], [-0.47, 3.27, 34.03], [-5.45, 4.27, 33.89], [-1.04, 8.28, 34.3], [-7.21, 7.52, 33.69], [-0.77, 1.26, 33.22], [-7.17, 5.13, 32.78], [-4.26, 10.74, 31.15], [0.66, 1.05, 31.45], [-1.98, 10.1, 30.68]], "largest_force_eV_per_A": 0.027}, "notes_on_the_results": {"warnings": ["Cu₂S's bare levels, and so the dipole, are those of its partly filled plane, and may be far from a real surface's. So may the line-up, where the crystals hardly bond.", "The joined cell has next to no gap in r²SCAN, so the offsets depend on how the states there are filled.", "The joined cell has rearranged, moving an atom of S in Cu₂S by 3.2 Å, and another search could end elsewhere.", "The crystals have begun to react or mix, and the values include that. These atoms have lost at least half of their shortest bonds to their own crystal, and are bonded to the other: 1 Cu of Cu₂S (from S to Sb).", "Alone, the slab of Cu₂S has rearranged, moving an atom of Cu by 1.5 Å, much as in the joined cell. Its bare levels are that slab's, and the work is measured against it.", "In the joined cell, through much of the slab of Cu₂S, some distances between neighbours have changed by about 0.4 Å beyond any strain, so it may no longer have the structure that is named."]}, "run_times": ["structure search with the learned potential PET-MAD and D3 (210 atoms): 1,032 s on 16 vCPUs (AMD EPYC).", "r²SCAN+rVV10 potentials and edges of a bulk crystal in our DFT code, 2 runs (2 to 12 atoms): 8 to 11 s each on 16 vCPUs (AMD EPYC, Intel Xeon).", "HSE06 band edges of a bulk crystal in our DFT code, 2 runs (2 to 12 atoms): 13 to 15 s each on 16 vCPUs (AMD EPYC).", "r²SCAN+rVV10 relaxation of a slab in our DFT code, 3 runs (66 to 210 atoms): 31 to 1,624 s each on 16 vCPUs (Intel Xeon).", "r²SCAN+rVV10 single point of a slab in our DFT code, 3 runs (66 to 210 atoms): 77 to 926 s each on 16 vCPUs (Intel Xeon)."]}